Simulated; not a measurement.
{"property": "local vibrational modes of a defect", "host": "zinc-blende GaP", "formula": "GaP", "defect": "N on a site of P paired with O on a site of P", "symbol": "N_P–O_P", "charge": "+1", "space_group_of_the_host": "F-43m", "series": ["Local modes of N on a site of P paired with another defect, in zinc-blende GaP", "Local modes of N_P–O_P in zinc-blende GaP, by charge", "Local modes of N_P–O_P(+1) across hosts"], "method": "Every value is calculated by DFT, and not measured, in the plane-wave PAW program VASP 6.6.1, and is in the meta-GGA r²SCAN unless it's under another method's name. The cell has 64 sites, on the lattice of r²SCAN in our DFT code, with a shifted 2×2×2 k-mesh, a cutoff of 500 eV and the PAW files Ga_d_GW, N_GW_new, O_GW_new and P_GW. Its charge has a uniform background, and its forces no correction for that. Each run began with a rough one in PBEsol, from neutral atoms, whose mismatch in charge can set off a BRMIX warning there. The form and spin that it starts from were the lowest at this charge in HSE06, in a search of many sites, shapes and spins in our DFT code, on an earlier build, in which this charge is stable for some Fermi levels. That leaves out states whose carrier spreads into the host's bands. Such a search misses a lower form in about 4% of cases. r²SCAN relaxed that start, and moved each light atom (N#1 and O#2) by ±0.02 Å along three axes. The other force constants began as the perfect supercell's in r²SCAN, with guessed springs for new bonds. Those that a local mode needs were then calculated, by further moves along it, until at least 95% of it lay along calculated moves. That analysis is by our own code. To compare methods, r²SCAN, the screened hybrid HSE06 and the GGAs PBEsol and RPBE were each set to relax the defect in a cell of 64 sites with one k-point, and to move it there along the highest of those modes, up to three (only the highest of a degenerate set), allowing for a small change in their shape. All keep that one lattice. Each method's own would change its values. There is no dispersion term, spin–orbit coupling, temperature or zero-point expansion of the lattice.", "lab_check": "For modes of heavier atoms, r²SCAN passed a check against 45 measured lines in semiconductors, with none in an oxide. It found no mode for one. Its harmonic values of the rest were 2.0% off on average and 9% at worst, and its changes between defects in one host were 8% off, with the right sign in 269 of the 270 that were over 3%. HSE06 was about 2% off, and PBEsol and RPBE 3 to 4% too low. Over both H and heavier atoms, 45 isotope shifts were 4.6% off. Most of the measured lines were read in abstracts, reviews and tables, and no mode in a gap of the host's bands was among them.", "known_error": "No larger cell was tried in this host. In silicon, a cell of this size with this k-mesh mostly gave wavenumbers up to 3% lower than one of 216 sites, and another structure for H beside Pt or Ag. Harder PAW files at 950 eV changed 115 defects' modes by 0.5% on average and 7% at most. Moving every atom changed three defects' by at most 0.2%. A mode near a band's edge can count as local in one cell and not in another, and one can be missed if it's weakly localised, above all in a gap, or if it lies mostly on a displaced neighbour. Under 1,000 cm⁻¹ HSE06's values, which come from its forces, are now and then rough. ", "definitions": "A local mode here lies outside the perfect crystal's phonon bands (over 1% above their top, or in a gap and 2.5% clear of them), and has at least 30% of its kinetic energy on the light atoms and their neighbours. The defect's other atoms may have modes of their own, which are given apart, and only where they were calculated and lie over 2% above the bands. The point group is that of the atoms within about 3 Å of the defect, to 0.05 Å. Modes that it makes degenerate are given as one, at their mean, since the cell's shape and its k-points can split them, and can lower the point group too. Wavenumbers are harmonic unless they're called anharmonic, and are for each element's commonest isotope. Whether a mode shows in infrared absorption or Raman scattering isn't calculated. A light atom's force constants and own wavenumbers are with every other atom held, along its three principal axes, and aren't lines of a spectrum. Its quartiles are those of the wavenumbers among which its kinetic energy along that axis is shared once all atoms move. Inside the host's bands these are rough, since they rest mostly on the perfect crystal's force constants, and are no sharp lines. A small v is a vacancy.", "structure_in_r²SCAN": {"shape": "One N lies on a 4-fold site of P, with 4 Ga at 1.96 to 2.11 Å. One O lies 0.44 Å from a 4-fold site of P, with 3 Ga at 2.01 to 2.02 Å. Those two atoms are 4.31 Å apart.", "point_group": "Cs", "atoms_Å": {"N#1": "0.000 0.000 0.000", "O#2": "-0.268 -3.043 3.042", "Ga#3": "1.390 -0.978 0.978", "Ga#4": "1.119 -4.076 4.076", "Ga#5": "-1.295 -1.635 4.060", "Ga#6": "-1.295 -4.061 1.634", "Ga#7": "-1.211 -1.249 -1.157", "Ga#8": "-1.211 1.157 1.249", "Ga#9": "1.192 1.229 -1.229"}, "largest_force_left_eV/Å": 0.008}, "electrons_in_r²SCAN": {"net_spin_μB": 0, "least_gap_within_one_spin_at_the_k_point_eV": 1.65, "energies_of_other_net_spins_above_it_unrelaxed_with_64_sites_and_one_k_point_eV": {"2 μB": 1.75}}, "top_of_the_host's_phonon_bands_in_r²SCAN": "398 cm⁻¹, from the force constants of a perfect cell of 216 sites. Those lack the long-range field of the longest longitudinal optical waves, which may lie higher, or in a gap. Without that field a gap among the optical bands can also close, and a mode in it then isn't listed.", "local_modes": [{"r²SCAN_wavenumber_cm⁻¹": 553, "degeneracy": 1, "lies": "39% above the host's phonon bands", "motion": "It mainly stretches Ga#3–N#1.", "shares_of_its_kinetic_energy": {"N#1": 0.91, "Ga#3": 0.07}, "moves_for_a_longest_of_1": {"N#1": "-0.82 0.41 -0.41", "Ga#3": "0.09 -0.06 0.06"}, "changes_of_bonds_with_those_moves": {"N#1–Ga#3": 1.11, "N#1–Ga#7": -0.47, "N#1–Ga#8": -0.47}, "direction_of_N#1's_move": "19° from a ⟨111⟩ direction", "isotopes_in_r²SCAN": [{"change": "¹⁵N in place of ¹⁴N at N#1", "wavenumber_cm⁻¹": 536, "shift_cm⁻¹": -16.9}], "by_method_with_64_sites_and_one_k_point_cm⁻¹": {"r²SCAN": 548, "HSE06": 557, "PBEsol": 529, "RPBE": 526}, "methods'_range_as_%_of_their_mean": 5.8}, {"r²SCAN_wavenumber_cm⁻¹": 464, "degeneracy": 1, "lies": "17% above the host's phonon bands", "shares_of_its_kinetic_energy": {"N#1": 0.89}, "moves_for_a_longest_of_1": {"N#1": "0.00 -0.71 -0.71", "Ga#7": "0.01 0.04 0.04", "Ga#8": "-0.01 0.04 0.04"}, "changes_of_bonds_with_those_moves": {"N#1–Ga#7": -0.86, "N#1–Ga#8": 0.86}, "direction_of_N#1's_move": "0° from a ⟨110⟩ direction", "isotopes_in_r²SCAN": [{"change": "¹⁵N in place of ¹⁴N at N#1", "wavenumber_cm⁻¹": 451, "shift_cm⁻¹": -13.9}], "by_method_with_64_sites_and_one_k_point_cm⁻¹": {"r²SCAN": 468, "HSE06": 473, "PBEsol": 457, "RPBE": 464}, "methods'_range_as_%_of_their_mean": 3.4}, {"r²SCAN_wavenumber_cm⁻¹": 438, "degeneracy": 1, "lies": "10% above the host's phonon bands", "motion": "It's shared by N#1 and O#2.", "shares_of_its_kinetic_energy": {"N#1": 0.67, "O#2": 0.18}, "moves_for_a_longest_of_1": {"N#1": "-0.58 -0.57 0.58", "O#2": "-0.39 0.21 -0.21", "Ga#7": "0.03 0.03 -0.02", "Ga#8": "0.03 0.02 -0.03", "Ga#9": "0.02 0.03 -0.03"}, "changes_of_bonds_with_those_moves": {"N#1–Ga#3": -0.19, "N#1–Ga#7": -0.39, "N#1–Ga#8": -0.39, "N#1–Ga#9": 1.05, "O#2–Ga#4": 0.53, "O#2–Ga#5": -0.25, "O#2–Ga#6": -0.25}, "direction_of_N#1's_move": "0° from a ⟨111⟩ direction", "isotopes_in_r²SCAN": [{"change": "¹⁵N in place of ¹⁴N at N#1", "wavenumber_cm⁻¹": 430, "shift_cm⁻¹": -7.4}, {"change": "¹⁸O in place of ¹⁶O at O#2", "wavenumber_cm⁻¹": 435, "shift_cm⁻¹": -2.1}], "by_method_with_64_sites_and_one_k_point_cm⁻¹": {"r²SCAN": 444, "HSE06": 451, "PBEsol": 427, "RPBE": 432}, "methods'_range_as_%_of_their_mean": 5.5}, {"r²SCAN_wavenumber_cm⁻¹": 421, "degeneracy": 1, "lies": "6% above the host's phonon bands, but so near them that the longest longitudinal optical waves, which the cell lacks, may reach it", "motion": "It's shared by N#1 and O#2.", "shares_of_its_kinetic_energy": {"O#2": 0.65, "N#1": 0.2}, "moves_for_a_longest_of_1": {"N#1": "0.37 0.32 -0.32", "O#2": "-0.84 0.39 -0.38", "Ga#4": "0.06 -0.03 0.02", "Ga#5": "0.05 -0.03 0.01", "Ga#6": "0.05 -0.01 0.03"}, "changes_of_bonds_with_those_moves": {"N#1–Ga#7": 0.25, "N#1–Ga#8": 0.25, "N#1–Ga#9": -0.6, "O#2–Ga#4": 1.04, "O#2–Ga#5": -0.55, "O#2–Ga#6": -0.54}, "direction_of_O#2's_move": "22° from a ⟨111⟩ direction", "isotopes_in_r²SCAN": [{"change": "¹⁵N in place of ¹⁴N at N#1", "wavenumber_cm⁻¹": 416, "shift_cm⁻¹": -5.0}, {"change": "¹⁸O in place of ¹⁶O at O#2", "wavenumber_cm⁻¹": 404, "shift_cm⁻¹": -17.0}]}, {"r²SCAN_wavenumber_cm⁻¹": 421, "degeneracy": 1, "lies": "6% above the host's phonon bands, but so near them that the longest longitudinal optical waves, which the cell lacks, may reach it", "shares_of_its_kinetic_energy": {"O#2": 0.8}, "moves_for_a_longest_of_1": {"O#2": "0.00 0.71 0.71", "Ga#4": "0.00 -0.05 -0.05", "Ga#5": "0.00 -0.05 -0.05", "Ga#6": "0.00 -0.05 -0.05"}, "changes_of_bonds_with_those_moves": {"O#2–Ga#5": -0.91, "O#2–Ga#6": 0.91}, "direction_of_O#2's_move": "0° from a ⟨110⟩ direction", "isotopes_in_r²SCAN": [{"change": "¹⁸O in place of ¹⁶O at O#2", "wavenumber_cm⁻¹": 404, "shift_cm⁻¹": -17.5}]}, {"r²SCAN_wavenumber_cm⁻¹": 278, "degeneracy": 1, "lies": "in the gap between the host's phonon bands, from 255 to 329 cm⁻¹", "shares_of_its_kinetic_energy": {"O#2": 0.63, "Ga#4": 0.06, "Ga#5": 0.06, "Ga#6": 0.06}, "moves_for_a_longest_of_1": {"O#2": "0.56 0.58 -0.58", "Ga#3": "0.01 0.05 -0.05", "Ga#4": "0.01 -0.11 0.11", "Ga#5": "-0.10 0.01 0.10", "Ga#6": "-0.10 -0.11 -0.01"}, "changes_of_bonds_with_those_moves": {"O#2–Ga#4": 0.33, "O#2–Ga#5": 0.28, "O#2–Ga#6": 0.28}, "direction_of_O#2's_move": "1° from a ⟨111⟩ direction", "isotopes_in_r²SCAN": [{"change": "¹⁸O in place of ¹⁶O at O#2", "wavenumber_cm⁻¹": 268, "shift_cm⁻¹": -9.6}]}], "light_atoms_in_r²SCAN": [{"atom": "N#1", "neighbours_Å": {"Ga#3": 1.961, "Ga#7": 2.089, "Ga#8": 2.089, "Ga#9": 2.107}, "principal_axes": [{"axis": "-0.82 0.40 -0.40", "force_constant_eV/Å²": 14.5, "own_wavenumber_cm⁻¹": 531, "quartiles_cm⁻¹": [550, 550, 550]}, {"axis": "0.00 0.71 0.71", "force_constant_eV/Å²": 10.4, "own_wavenumber_cm⁻¹": 449, "quartiles_cm⁻¹": [460, 460, 460]}, {"axis": "0.57 0.58 -0.58", "force_constant_eV/Å²": 8.98, "own_wavenumber_cm⁻¹": 418, "quartiles_cm⁻¹": [420, 440, 440]}]}, {"atom": "O#2", "neighbours_Å": {"Ga#4": 2.014, "Ga#5": 2.018, "Ga#6": 2.018}, "principal_axes": [{"axis": "0.83 -0.40 0.40", "force_constant_eV/Å²": 9.68, "own_wavenumber_cm⁻¹": 406, "quartiles_cm⁻¹": [420, 420, 420]}, {"axis": "0.00 0.71 0.71", "force_constant_eV/Å²": 9.43, "own_wavenumber_cm⁻¹": 400, "quartiles_cm⁻¹": [420, 420, 420]}, {"axis": "0.56 0.58 -0.58", "force_constant_eV/Å²": 4.02, "own_wavenumber_cm⁻¹": 261, "quartiles_cm⁻¹": [230, 280, 280]}]}], "bonds_by_method_with_64_sites_and_one_k_point_Å": {"N#1–Ga#3": {"r²SCAN": 1.96, "HSE06": 1.951, "PBEsol": 1.96, "RPBE": 1.974}, "mean from O#2 to Ga#4, Ga#5 and Ga#6": {"r²SCAN": 2.016, "HSE06": 2.009, "PBEsol": 2.014, "RPBE": 2.042}}, "host_crystal": {"primitive_cell_Å": ["2.7260 -2.7260 0.0000", "-2.7260 0.0000 -2.7260", "2.7260 2.7260 0.0000"], "supercell_matrices": {"64 sites": [[-2, -4, -2], [-2, 0, 2], [-2, 0, -2]]}}, "run_times": ["r²SCAN relaxation, force constants and local modes, in VASP, in the small cell, on a 2×2×2 k-mesh (64 atoms): 4,396 s on 32 vCPUs (AMD EPYC).", "r²SCAN relaxation and displacements, in VASP, in the small cell (64 atoms): 1,243 s on 16 vCPUs (AMD EPYC).", "HSE06 relaxation and displacements, in VASP, in the small cell (64 atoms): 1,884 s on 32 vCPUs (Intel Xeon).", "PBEsol relaxation and displacements, in VASP, in the small cell (64 atoms): 413 s on 16 vCPUs (AMD EPYC).", "RPBE relaxation and displacements, in VASP, in the small cell (64 atoms): 400 s on 16 vCPUs (Intel Xeon).", "r²SCAN single point at another spin, in VASP, in the small cell (64 atoms): 221 s on 16 vCPUs (Intel Xeon)."]}